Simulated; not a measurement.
{"capacitor": "A film of polar (Pca2₁) ZrO₂ (111), 6 cation planes thick, at the polar bulk's lattice, between Ru(0001) electrodes, polarised upwards, with one O vacancy just above cation plane 4 (by its place in the cubic fluorite), on a site that is threefold in the bulk", "model": "It's a periodic stack at 0 K, which starts as one domain with abrupt, coherent interfaces, though the search may move their outermost anions. One slab of the electrode joins the film's top to the next image's bottom, which shorts the capacitor. The cell's area is 45.7 Å², each plane has 4 of the film's cations, and the electrodes are strained onto it. Unless a change is named, the film starts stoichiometric, with each face ending in a whole plane of O, one for each outermost cation. Its polar axis is at about 55° to its normal. Polarisation is counted from the cubic fluorite's, with every O kept between its two planes of cations.", "method": "Plane-wave PAW DFT in VASP 6.6.1 at 520 eV, with 4 irreducible k-points, Gaussian smearing of 0.15 eV and no spin. For each face the learned potential PET-MAD proposed structures, from a basin-hopping search of the registry and the outermost atoms' places, at one orientation of the electrode. Where it found several low ones, they were ranked by three DFT steps each, in a film of 4 cation planes whose middle was held as in the bulk. The whole stack's atoms and its third cell vector were then relaxed in r²SCAN+rVV10, with PET-MAD proposing the steps. Every other method is a single point on that structure. In that relaxed stack PET-MAD tried 2 anions to take. After three DFT steps its best starts had 0.00 eV, 0.15 eV and 0.10 eV (from the unrelaxed site) over the one that was relaxed in r²SCAN+rVV10, as a neutral cell. The defect repeats every 46 Å² (2.2×10¹⁴ cm⁻²), with its nearest image 7.2 Å away. A defect can trade electrons with the electrodes, and a charged one is then a sheet of charge, which can cost more than a dilute one would. The O goes to O₂ at 0 K, with no zero-point energy or correction of the molecule's binding. Where atoms took each other's sites, the defect is given where it ended. The emptied site is carried with the cation planes beside it. The bands' shifts are those of the electrostatic potential at the cations. A barrier is the distance from the Fermi level to the film's band edge, extrapolated to its outermost cations along the straight line of the electrostatic potential at its middle's atoms, whose slope is the field. In a polar (001) fluorite that line is fitted with a tail from each face, which falls to 31% a plane, so its field is the one that the middle would have without the faces' distortions. r²SCAN+rVV10's edges are those of a crystal that repeats the film's middle, on a Γ-centred mesh and without spin–orbit coupling. A layer's offset is null where it lacks a fifth or more of the bulk's anions.", "known_errors": "These energies have no measured values to be checked against. Faces of nearly the same energy can have very different barriers, and the search can miss a lower one. Between HfO₂, Hf₀.₅Zr₀.₅O₂ and ZrO₂ on one electrode, beyond the usual shift between those films, 30% of the barriers differed by over 0.25 eV (14% of their mean), and the worst by 2.5 eV, which can reverse the change on switching. So such a difference may come from the face that was found, and not from the film or electrode.", "numerical_checks": "The relaxation took 18 DFT points, and left a largest force of 0.024 eV/Å. A single point with spin ended with moments of up to 0.12 µB, on Zr, and an energy 0.288 eV a cell lower.", "the_film's_bulk": {"lattice": "stress-free", "atoms_in_its_cell": 12, "that_cell's_r²SCAN+rVV10_edges_A": [5.269, 5.059, 5.081], "angles_deg": [90.0, 90.0, 90.0], "gaps_eV": {"r²SCAN+rVV10": 4.39, "PBEsol": 3.83, "LDA": 3.79, "RPBE": 3.93, "TASK": 5.1, "HSE06": 5.53}, "the_polar_phase's_r²SCAN+rVV10_polarisation_across_the_film_uC_per_cm2": 31.7, "its_PBEsol_optical_permittivity": 5.53}, "the_electrodes": {"crystal": "hcp Ru", "face": "Ru(0001)", "r²SCAN+rVV10_bulk_a_b_c_A": [2.699, 2.699, 4.255], "principal_strains_to_fit_the_film_percent": [3.1, 0.4], "atomic_planes": 6, "atoms_in_its_first_plane": {"Ru": 7}}, "energy_to_make_it_eV": {"r²SCAN+rVV10": 6.46, "PBEsol": 5.88, "LDA": 6.35, "RPBE": 5.42, "the_methods_agree_in_sign": "yes", "PBEsol_on_a_finer_k-mesh": 5.89, "r²SCAN+rVV10_with_spin": 6.18}, "without_the_defect": {"outcome": "It stays polar, with 112% of the bulk's polarisation across its middle.", "r²SCAN+rVV10_barriers_at_the_bottom_and_top_eV": {"for_electrons": [1.63, 1.86], "for_holes": [2.75, 2.52]}, "r²SCAN+rVV10_upward_field_MV_per_cm": 1.5}, "r²SCAN+rVV10_surroundings": {"the_emptied_site": {"height_above_the_bottom_cation_plane_A": 9.92, "its_nearest_atoms_before_A": "Zr 2.03; Zr 2.15; Zr 2.17; O 2.53; O 2.74; O 2.76; O 2.82; O 2.83", "and_after_A": "Zr 2.16; Zr 2.24; Zr 2.32; O 2.36; O 2.65; O 2.67; O 2.73; O 2.77"}, "electrons_that_the_electrode's_own_atoms_gain_at_the_bottom_and_top_by_Bader": [0.12, 0.23], "cation_planes_from_the_bottom": {"height_A": [0.0, 2.98, 5.95, 8.92, 11.95, 14.9], "cations'_offset_above_their_layer's_anions_A": [0.12, 0.15, 0.14, 0.16, 0.28, 0.33], "that_offset_in_the_bulk_A": [0.17, 0.17, 0.17, 0.17, 0.17, 0.17], "states_at_the_Fermi_level_per_eV_and_cation": [0.09, 0.0061, 0.018, 0.32, 0.11, 0.13], "cations'_mean_Bader_charge_e": [2.57, 2.68, 2.68, 2.57, 2.65, 2.47], "that_offset_without_the_defect_A": [0.17, 0.19, 0.18, 0.19, 0.18, 0.23], "the_defect's_shift_of_the_bands_against_the_Fermi_level_eV": [-0.09, -0.24, -0.43, -0.47, -0.35, -0.06]}}, "r²SCAN+rVV10_structure": {"formula": "O47Zr24Ru42", "cell_A": [[-3.504, 6.256, 0.0], [-7.305, 0.0, 0.0], [1.708, 1.422, 30.847]], "only_these_atoms_are_printed": "those within 4.5 Å of the defect", "the_emptied_site_x_y_z_A": [-6.72, 3.12, 9.92], "atoms_x_y_z_A": "Zr -7.03 4.18 5.82; O -5.21 3.38 6.84; O -7.57 4.64 7.76; O -8.04 1.82 8.04; O -3.08 4.27 8.11; O -5.36 1.29 8.30; O -5.21 5.46 8.72; Zr -7.06 0.09 8.83; Zr -4.82 3.32 8.91; Zr -3.52 0.10 8.92; Zr -8.76 3.41 9.03; O -3.16 2.13 9.48; O -8.77 5.47 9.83; O -0.35 0.61 10.67; O -4.33 3.91 10.83; O -3.06 0.08 11.05; O -8.73 3.29 11.14; O -5.22 1.31 11.63; Zr -3.25 2.15 11.72; Zr -8.37 5.39 11.97; Zr -7.05 2.15 12.00; Zr -4.89 5.46 12.12; O -6.61 4.18 12.44; O -1.53 1.31 12.82; O -3.96 2.85 13.41; O -6.63 2.12 14.04"}, "notes_on_the_results": {"doubts": ["Spin moves one of its differences of energy by 0.29 eV a cell (by 4%), as is shown beside it."]}, "run_times": ["r²SCAN+rVV10 relaxation of the film's bulk crystal in VASP (12 atoms): 715 s on 32 vCPUs (AMD EPYC).", "r²SCAN+rVV10, PBEsol, LDA, RPBE, TASK band edges of the film's bulk crystal in VASP (12 atoms): 106 s on 32 vCPUs (AMD EPYC).", "HSE06 band edges of the film's bulk crystal in VASP (12 atoms): 2,530 s on 32 vCPUs (AMD EPYC).", "r²SCAN+rVV10 Berry phases and PBEsol optical permittivity of the film's bulk crystal in VASP (12 atoms): 964 s on 32 vCPUs (AMD EPYC).", "r²SCAN+rVV10 relaxation of an electrode's bulk crystal in VASP (2 atoms): 217 s on 16 vCPUs (AMD EPYC).", "r²SCAN+rVV10 relaxation and single points of a molecule in VASP (2 atoms): 313 s on 16 vCPUs (AMD EPYC).", "search for an interface's structure with the learned potential PET-MAD, 2 runs (78 atoms): 400 to 442 s each on 32 vCPUs (AMD EPYC).", "first relaxation of a capacitor with the learned potential PET-MAD, 5 runs (90 to 114 atoms): 13 to 20 s each on 8 vCPUs (AMD EPYC, Intel Xeon).", "r²SCAN+rVV10 relaxation of a capacitor in VASP, with steps from PET-MAD, 10 runs (90 to 114 atoms): 1,724 to 3,726 s each on 32 vCPUs (AMD EPYC, Intel Xeon).", "search for a defect's site with the learned potential PET-MAD (114 atoms): 96 s on 32 vCPUs (Intel Xeon).", "r²SCAN+rVV10 single point of a capacitor in VASP, with Bader charges by critic2, 2 runs (113 to 114 atoms): 679 to 1,016 s each on 32 vCPUs (AMD EPYC).", "PBEsol, LDA, RPBE single points of a capacitor in VASP, 2 runs (113 to 114 atoms): 1,164 to 1,418 s each on 32 vCPUs (AMD EPYC, Intel Xeon).", "PBEsol single point of a capacitor in VASP, 2 runs (113 to 114 atoms): 796 to 878 s each on 32 vCPUs (AMD EPYC).", "r²SCAN+rVV10 single point of a capacitor with spin in VASP, 2 runs (113 to 114 atoms): 1,905 to 2,307 s each on 32 vCPUs (AMD EPYC, Intel Xeon).", "TASK single point of a capacitor in VASP (114 atoms): 1,017 s on 32 vCPUs (AMD EPYC).", "r²SCAN+rVV10 band edges and Berry phase of a crystal that repeats the film's middle in VASP (12 atoms): 120 s on 32 vCPUs (AMD EPYC)."]}